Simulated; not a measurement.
{"reaction": "WF6 + TiCl4 → WClF5 + TiCl3F", "what": "Exchange of ligands in the gas: F on W changes places with Cl on the Ti of TiCl4.", "about": "One reaction of two uncharged molecules in the gas. The first is a precursor for atomic layer or chemical vapour deposition, a fragment of one or the product of its earlier exchanges, and the other a co-reactant, etchant, by-product or radical that it may meet. Such reactions run where doses overlap, and are only analogues of those on a surface. The reaction was listed by rule, so the same pair may react faster in another way, and its molecules may never have been made. Each is taken as a monomer, though some, such as BH3 and many of Al's, dimerise. Formulas show which atoms are joined, and no multiple bonds.", "method": {"program": "PySCF 2.15.1, in Gaussian basis sets with density fitting. Elements beyond Kr have scalar-relativistic core potentials, and lighter ones no relativity.", "search": "The learned potential OrbMol-v2 searched each molecule's shapes, conformers and spins. It sought the path from random guesses with the bonds half made, and by drawing the free molecules together, and followed each saddle down on both sides. Isomers of one complex are taken to interconvert freely.", "structures": "The lowest few forms of each molecule and the lowest path's saddles were relaxed in ωB97X-D3(BJ), in def2-TZVP with def2-SVP on C and H. So were that path's intermediates, and the reactants' complex and the deepest one where the potential binds them by over 34 kJ/mol, in one whole spin. That functional also gave the harmonic vibrations (by finite differences), the dipoles, the Mayer bond orders and the Hirshfeld charges, whose free atoms are spherical, spin-restricted Hartree–Fock ones.", "energies": "Single points on those structures in def2-TZVPD, with no counterpoise correction. ωB97M-V is the main method, and each molecule has the spin that is lowest in it. Open shells are unrestricted, and so is a singlet saddle, pair's complex or molecule with a partly filled d shell, where ωB97X-D3(BJ) finds that lower. Those states were tested for stability only in that functional, from which the others start. The d⁰ molecules of Cr, Ru and Os were tested too, unless a doubt says otherwise, but are taken as open shells only where all four functionals prefer that by 8 kJ/mol or more, since exact exchange favours it. Other singlet molecules are restricted and untested. r²SCAN has no exact exchange, and usually puts barriers too low. Spin–orbit coupling is left out, but for the levels of free O, OH and halogen atoms, which are from separate first-order PBE0 runs in our DFT code.", "CCSD(T)": "On restricted Hartree–Fock orbitals with a frozen core, in def2-TZVPP, plus MP2's change on going to def2-QZVPP. It isn't extrapolated to a complete basis. Transition metals' outer s and p shells, and the d shells of Ga to Br and In to I, are correlated in these valence bases with no counterpoise correction, which overbinds their saddles and complexes (by up to 26 kJ/mol, or 39%, in a few tests in MP2).", "thermal_terms": "Ideal gases at 1 bar, of rigid rotors with unscaled harmonic vibrations, each in one conformer. The entropy of modes under about 100 cm⁻¹ is damped by Grimme's formula. All the methods share these terms.", "rates": "Transition-state theory from the free reactants over each saddle, with Eckart's tunnelling. That is in series with their meeting, as hard spheres 5 Å across, and with the products' parting, by detailed balance with such a meeting (or for a single product, with its falling apart at kT/h). They're forward rates, in the limit of high pressure, with any complex in a steady state. An error of 10 kJ/mol changes one eightfold at 300 °C. The shared entropies' error can be tenfold too, and isn't in the spread."}, "known_errors": ["Against measurements on small molecules, ωB97M-V missed three of our five marks. Its reaction enthalpies are off by 7 kJ/mol on average (8%) in 27 cases with no transition metal, which passed, and by 20 (24%) in 14 with one, which missed. Its 16 rates of abstraction are off threefold on average, which passed. Its 12 other rates are off twentyfold, and their changes between like cases by 106%, which missed. The worst are its only two of transition metals: Ti(NMe2)4 with NH3 is ten million times too slow, for no known reason, and Fe(CO)4 with H2, which changes spin, 20,000 times too fast. Its 20 activation energies are off by 7 kJ/mol (42%), which missed. In that order CCSD(T), which lacks that Ti case, is off by 6%, 16%, elevenfold, eightfold and 21%. Four more cases have no calculated rate. Nearly all the rates are of silanes and germanes, and none is of Mo, W, Ru, Rh or Ir, nor of an exchange between centres, a silylation, an addition to an oxo or a transfer of O.", "In 47 random cases with a rate, most of them small, a separate search from other random starts gave one over ten times higher in 1 (2%), by 300,000 times, and over ten times lower in 2.", "DFT refines only the potential's lowest saddle for a stage, unless that fails. "], "molecules": {"WF6": {"spin": "singlet", "reacting_bonds": ["W–F 1.84 Å, order 1.09"], "charges_e": ["W +0.99"], "dipole_D": 0.0, "symmetry_number": 24}, "TiCl4": {"spin": "singlet", "reacting_bonds": ["Ti–Cl 2.16 Å, order 1.20"], "dipole_D": 0.0, "symmetry_number": 12}, "WClF5": {"spin": "singlet", "reacting_bonds": ["W–Cl 2.26 Å, order 1.21"], "charges_e": ["W +0.91"], "dipole_D": 0.76, "symmetry_number": 4}, "TiCl3F": {"spin": "singlet", "reacting_bonds": ["Ti–F 1.73 Å, order 1.03"], "dipole_D": 0.19, "symmetry_number": 3}}, "reaction_enthalpy_at_298_K_kJ_mol": {"ωB97M-V": 15.0, "PW6B95-D3(BJ)": 13.5, "PBE0-D3(BJ)": 12.9, "r²SCAN-D4": 12.8, "CCSD(T)": 21.6, "range": "8.8 kJ/mol, 58% of their mean size", "signs": "agree"}, "of_which_zero_point_kJ_mol": -0.4, "reaction_entropy_at_298_K_J_mol_K": 26.5, "ωB97M-V_reaction_free_energy_at_1_bar_kJ_mol": {"100 °C": 5.1, "200 °C": 2.3, "300 °C": -0.4, "400 °C": -3.2}, "paths": [{"whole_spin": "singlet", "tries": 192, "path": "The lowest found. A lower one may exist.", "stages": [{"saddle_between": "the reactants' complex and an intermediate with both the old and the new bonds, by descents in DFT", "imaginary_mode_cm-1": "90i", "enthalpy_over_the_free_reactants_at_298_K_kJ_mol": {"ωB97M-V": 53.1, "PW6B95-D3(BJ)": 49.1, "PBE0-D3(BJ)": 58.4, "r²SCAN-D4": 50.5, "range": "9.3 kJ/mol, 18% of their mean size", "signs": "agree"}, "of_which_zero_point_kJ_mol": 2.9, "entropy_at_298_K_J_mol_K": -150.1, "parting": ["W–F 1.93 Å, order 0.72", "Ti–Cl 2.25 Å, order 0.91"], "forming": ["W–Cl 2.99 Å, order 0.25", "Ti–F 2.28 Å, order 0.18"], "charge_on_the_first_reactants_atoms_e": 0.04, "structure_Å": "W 0.00 0.00 0.00; F -1.47 -0.23 1.08; F -1.08 -1.11 -0.99; F -0.43 1.45 -1.02; F 1.17 -0.58 -1.29; F 0.99 -1.05 1.12; F 0.24 1.37 1.34; Ti 1.95 2.85 1.63; Cl 1.94 2.06 3.64; Cl 0.41 4.30 1.20; Cl 3.72 4.08 1.66; Cl 2.59 1.48 -0.04"}, {"saddle_between": "an intermediate with both the old and the new bonds and the products' complex, by descents in DFT", "imaginary_mode_cm-1": "30i", "enthalpy_over_the_free_reactants_at_298_K_kJ_mol": {"ωB97M-V": 58.1, "PW6B95-D3(BJ)": 51.3, "PBE0-D3(BJ)": 63.8, "r²SCAN-D4": 56.1, "range": "12.5 kJ/mol, 22% of their mean size", "signs": "agree"}, "of_which_zero_point_kJ_mol": 4.8, "entropy_at_298_K_J_mol_K": -170.5, "parting": ["W–F 2.05 Å, order 0.50", "Ti–Cl 2.42 Å, order 0.64"], "forming": ["W–Cl 2.54 Å, order 0.57", "Ti–F 2.02 Å, order 0.38"], "charge_on_the_first_reactants_atoms_e": -0.03, "structure_Å": "W 0.00 0.00 0.00; F 1.29 -1.13 0.66; F -0.20 -1.49 -1.07; F 1.48 1.21 0.75; F 0.77 0.74 -1.52; F -1.81 -0.02 -0.35; F -0.57 0.00 1.74; Ti 1.58 3.07 -0.02; Cl -0.75 2.42 0.09; Cl 1.00 4.59 -1.46; Cl 1.94 4.16 1.78; Cl 3.51 2.53 -0.84"}], "lowest_complexes_found": [{"what": "an intermediate with both the old and the new bonds", "enthalpy_over_the_free_reactants_at_298_K_kJ_mol": {"ωB97M-V": 52.1, "PW6B95-D3(BJ)": 47.5, "PBE0-D3(BJ)": 56.6, "r²SCAN-D4": 49.0, "range": "9.1 kJ/mol, 18% of their mean size", "signs": "agree"}, "entropy_at_298_K_J_mol_K": -146.2, "parting": ["W–F 2.04 Å, order 0.52", "Ti–Cl 2.36 Å, order 0.71"], "forming": ["W–Cl 2.60 Å, order 0.50", "Ti–F 2.04 Å, order 0.33"], "charge_on_the_first_reactants_atoms_e": -0.04}]}], "rates": {"°C": [100, 200, 300, 400], "log10_rate_constant_cm3_per_molecule_and_s": {"ωB97M-V": [-23.5, -21.7, -20.5, -19.6], "PW6B95-D3(BJ)": [-22.6, -21.0, -19.9, -19.1], "PBE0-D3(BJ)": [-24.3, -22.3, -21.0, -20.1], "r²SCAN-D4": [-23.3, -21.5, -20.3, -19.5], "range": [1.7, 1.3, 1.1, 1.0]}, "ωB97M-V_log10_chance_per_collision": [-13.9, -12.1, -10.9, -10.1], "ωB97M-V_limited_at_300_°C_by": "a saddle", "ωB97M-V_tunnelling_factor_at_the_highest_saddle": [1.0, 1.0, 1.0, 1.0]}, "run_times": ["search over shapes, conformers and spins, with the learned potential OrbMol-v2, 4 runs (5 to 7 atoms): 16 to 24 s each on 4 vCPUs (AMD EPYC, Intel Xeon).", "ωB97X-D3(BJ) relaxations and vibrations, and single points in four functionals, in PySCF, 4 runs (5 to 7 atoms): 141 to 458 s each on 8 vCPUs (AMD EPYC).", "search for a reaction's path, with the learned potential OrbMol-v2, 2 runs (12 atoms): 191 to 252 s each on 16 vCPUs (Intel Xeon).", "ωB97X-D3(BJ) saddle search and vibrations, and single points in four functionals, in PySCF, 2 runs (12 atoms): 5,802 to 6,252 s each on 16 vCPUs (AMD EPYC).", "ωB97X-D3(BJ) relaxation of a complex, its vibrations, and single points in four functionals, in PySCF (12 atoms): 2,680 s on 16 vCPUs (AMD EPYC).", "CCSD(T) in a triple-zeta basis, and MP2 in that and a quadruple-zeta one, in PySCF, 2 runs (7 atoms): 630 to 880 s each on 16 vCPUs (AMD EPYC).", "CCSD(T) in a triple-zeta basis, and MP2 in that and a quadruple-zeta one, in PySCF, 2 runs (5 atoms): 345 to 423 s each on 8 vCPUs (AMD EPYC)."]}